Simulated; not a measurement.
{"property": "migration barrier, by several methods", "host": "GeO2", "host_structure": "rutile", "defect": "vacancy of O", "charge": 2, "unpaired_electrons": 0, "definition": "One hop of an atom of O into the fully charged vacancy, over the third shortest distance between two sites of that element (in r²SCAN's perfect crystal, 2.87 Å), counted from the lower of its two ends. It had one elastic band, and no other path or form was sought, so it needn't be the barrier to long-range diffusion. That charge needn't be the stable one. This hop runs at 0° to the c axis, which lies along z.", "in_every_method": "The structures are r²SCAN's, in fixed supercells on the host's r²SCAN lattice, and the other methods' values are at those. A method shares the doubts of those that it builds on. There is no zero-point, thermal or spin–orbit term, and the two functionals have no added dispersion term. The supercells have no spin polarisation. A charged cell has a uniform background, and no correction, which would nearly cancel in a barrier.", "check_against_measurements": "The measured barriers were in cubic halides, LiH, MgO and SrTiO₃, and all but one were under 1 eV, so they say little of other oxides, nitrides or higher charges, whose errors may be several times as large.", "methods": [{"method": "r²SCAN", "program": "dft", "how": "Plane-wave PAW DFT at 520 eV, in 288 sites. The structures were relaxed with one mean-value k-point, and the value is from single points with 2×2×2 k-points.", "known_error": "It missed 18 measured barriers of vacancies in simple salts and oxides by 0.10 eV on average (at worst 0.34 too low).", "barrier_eV": 2.87, "energies_of_the_band's_images_as_relaxed_eV": [0.0, 0.71, 2.25, 2.87, 2.25, 0.71, 0.0]}, {"method": "HSE06", "program": "dft", "how": "r²SCAN's value, plus the change from r²SCAN to HSE06 in self-consistent single points, in 96 sites at 520 eV with 2×2×2 k-points.", "known_error": "It missed 18 measured barriers of vacancies in simple salts and oxides by 0.12 eV on average (at worst 0.38 too low).", "barrier_eV": 2.86}, {"method": "RPA+ on r²SCAN's orbitals", "program": "dft", "how": "r²SCAN's value, plus the change from r²SCAN to exact exchange with random-phase correlation and a local short-range correction, evaluated once on r²SCAN's orbitals. That is for the whole cell of 96 sites at 500 eV, without the cores' correlation, at the one k-point (½, ½, 0).", "known_error": "It missed 18 measured barriers of vacancies in simple salts and oxides by 0.09 eV on average (at worst 0.33 too low). Another k-point moved its change by up to 0.24 eV in a test with a small gap, and by 0.03 or less in four others.", "barrier_eV": 2.89, "each_run_with_its_scf": ["29.1 minutes on 32 vCPUs, with 27 GiB", "26.3 minutes on 32 vCPUs, with 27 GiB"]}, {"method": "RPA+ on HSE06's orbitals", "program": "dft", "how": "HSE06's value, plus the change from HSE06 to exact exchange with random-phase correlation and a local short-range correction, evaluated once on HSE06's orbitals. That is for the whole cell of 96 sites at 500 eV, without the cores' correlation, at the one k-point (½, ½, 0).", "known_error": "It missed 18 measured barriers of vacancies in simple salts and oxides by 0.09 eV on average (at worst 0.34 too low). Other k-points moved its change by up to 0.05 eV in five hops in Si and Ge.", "barrier_eV": 2.9, "each_run_with_its_scf": ["33.4 minutes on 32 vCPUs, with 38 GiB", "33.7 minutes on 32 vCPUs, with 38 GiB"]}, {"method": "CCSD(T) embedded in RPA+", "program": "dft", "how": "The value in RPA+ on HSE06's orbitals, plus the change when coupled cluster with singles, doubles and perturbative triples replaces it for 64 electrons on and around 3 O and 4 Ge, in the same cell and at the same k-point. It keeps about 8 to 11 virtual natural orbitals for each occupied one, with an MP2 correction for more. The rest of the crystal stays in RPA+.", "known_error": "It missed 18 measured barriers of vacancies in simple salts and oxides by 0.09 eV on average (at worst 0.34 too low). A larger region or more virtual orbitals moved it by up to 0.03 eV in five simple closed-shell hops.", "barrier_eV": 2.9, "each_run_with_its_scf_and_rpa": ["84.7 minutes on 32 vCPUs, with 38 GiB", "72.6 minutes on 32 vCPUs, with 38 GiB"]}], "warnings_in_those_runs": {"correlation_precision": "With these settings, the correlated method runs partly below double precision."}, "structures": {"about": "r²SCAN's places in the smaller cell, in Å, of the atoms near the change, at the minimum and then at the saddle, where like atoms are paired by nearness. A star marks CCSD(T)'s region.", "unit_cell_ang": [[0.0, 0.0, 2.87], [4.41, 0.0, 0.0], [0.0, 4.41, 0.0]], "supercell_ang": [[0.0, 8.821, 5.74], [8.821, 0.0, -5.74], [0.0, 8.821, -5.74]], "atoms": ["O* 0.00 0.00 0.00 → -0.24 -0.26 -1.44", "Ge* 0.94 0.94 -1.29 → 0.96 0.96 -1.44", "Ge* 0.83 0.83 1.47 → 0.95 0.95 1.58", "Ge* -1.36 -1.36 -0.01 → -1.48 -1.48 -0.08", "Ge* -1.55 -1.55 -2.87 → -1.48 -1.48 -2.80", "O* -0.48 -2.16 -1.49 → -0.73 -2.51 -1.44", "O* -2.16 -0.48 -1.49 → -2.51 -0.72 -1.44", "O 1.73 1.73 0.08 → 1.64 1.64 0.05", "O 2.12 -0.51 -1.45 → 2.30 -0.44 -1.44", "O -0.51 2.12 -1.45 → -0.45 2.29 -1.44", "O -0.52 2.18 1.44 → -0.51 2.11 1.40", "O 2.18 -0.52 1.44 → 2.11 -0.51 1.40", "O -0.51 -2.22 1.42 → -0.47 -2.15 1.36", "O -2.22 -0.51 1.42 → -2.15 -0.47 1.36", "O -0.03 -0.03 2.87 → 0.00 0.00 2.85", "O 1.55 1.55 -2.87 → 1.64 1.64 -2.92", "O -2.73 1.68 0.00 → -2.70 1.67 -0.03", "O 1.68 -2.73 0.00 → 1.67 -2.70 -0.03"]}, "run_times": ["r²SCAN relaxation of the crystal, in the DFT code (6 atoms): 12 s on 16 vCPUs (AMD EPYC).", "r²SCAN relaxation, in the DFT code, 4 runs (95 to 287 atoms): 18 to 136 s each on 16 vCPUs (AMD EPYC).", "r²SCAN elastic band, in the DFT code, 2 runs (95 to 287 atoms): 47 to 324 s each on 32 vCPUs (AMD EPYC).", "r²SCAN single point, in the DFT code, 4 runs (95 to 287 atoms): 18 to 220 s each on 16 vCPUs (AMD EPYC).", "HSE06 single point, in the DFT code, 2 runs (95 atoms): 110 to 116 s each on 16 vCPUs (AMD EPYC).", "RPA+ single point on r²SCAN's orbitals, in the DFT code, 2 runs (95 atoms): 1,582 to 1,747 s each on 32 vCPUs (AMD EPYC).", "RPA+ single point on HSE06's orbitals, in the DFT code, 2 runs (95 atoms): 2,004 to 2,023 s each on 32 vCPUs (AMD EPYC).", "CCSD(T) within RPA+ single point on HSE06's orbitals, in the DFT code, 2 runs (95 atoms): 4,355 to 5,085 s each on 32 vCPUs (AMD EPYC)."]}